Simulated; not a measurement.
{"formula": "Y5Pd6In11", "space_group": "Cmmm", "property": "Bader charges", "method": {"name": "r²SCAN, with Bader's analysis of the density", "program": "our DFT code", "known_error": "In our tests on over 100 crystals, our DFT code's and VASP's mean charges of an element differed by 0.01 e in the median, and by about 0.3 e at most, in perchlorates, where our DFT code's match a calculation with all the electrons."}, "notes": ["Sites are numbered by element in the order of the structure's list, and are given only where an element's atoms differ by 0.05 e or more.", "A Bader charge is not an oxidation state: in a salt it's usually smaller, and in an alloy it also counts how the atoms share the space.", "Our own script averages the atoms' charges, and gives any maximum of the density on a bond between two like atoms of a non-metal or metalloid to those atoms.", "Electrons between the atoms, as in an electride, count as an atom's unless the density has a maximum there."], "structure": {"cell": {"a": 14.661, "b": 14.931, "c": 4.426}, "sites": [["Y", "2a", 0, 0, 0], ["Y", "8q", 0.1756, 0.3664, 0.5], ["Pd", "4g", 0.3966, 0, 0], ["Pd", "8q", 0.1314, 0.091, 0.5], ["In", "2c", 0.5, 0, 0.5], ["In", "4g", 0.2157, 0, 0], ["In", "4i", 0, 0.343, 0], ["In", "4j", 0, 0.2119, 0.5], ["In", "8p", 0.1589, 0.1999, 0]], "relaxed_in": "r²SCAN", "starting_structure": "a guess, made by putting other elements into a known structure and scaling its cell"}, "values": {"mean_charges_e": {"Y": 1.68, "Pd": -1.14, "In": -0.14}, "charges_of_unlike_sites_e": {"Y1": 1.78, "Y2": 1.65, "Pd1": -1.26, "Pd2": -1.08, "In1": 0.02, "In2": 0.04, "In3": -0.27, "In4": 0.0, "In5": -0.29}, "mean_basin_volumes_Å3": {"Y": 17.1, "Pd": 23.2, "In": 23.6}}, "ground_state": {"method": "r²SCAN", "program": "our DFT code", "energy_above_hull_meV_per_atom": 37, "magnetic_order": "none"}, "run_times": {"this_property": ["Our DFT code, r²SCAN single point with Bader charges (22 atoms, 192 k-points): 54 s on 16 vCPUs (Intel Xeon)."]}}